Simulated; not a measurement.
{"formula": "LaTaSn", "space_group": "P4/nmm", "property": "Bader charges", "method": {"name": "r²SCAN, with Bader's analysis of the density", "program": "our DFT code", "known_error": "In our tests on over 100 crystals, our DFT code's and VASP's mean charges of an element differed by 0.01 e in the median, and by about 0.3 e at most, in perchlorates, where our DFT code's match a calculation with all the electrons."}, "notes": ["A Bader charge is not an oxidation state: in a salt it's usually smaller, and in an alloy it also counts how the atoms share the space.", "Our own script averages the atoms' charges, and gives any maximum of the density on a bond between two like atoms of a non-metal or metalloid to those atoms.", "Electrons between the atoms, as in an electride, count as an atom's unless the density has a maximum there.", "The values leave out spin–orbit coupling.", "The remaining notes are on the crystal's structure and ground state.", "r²SCAN can give a metal moments that are too large, or that the real one lacks, and can choose the wrong order."], "structure": {"origin_choice": 2, "cell": {"a": 4.259, "c": 8.769}, "sites": [["La", "2c", 0.25, 0.25, 0.3526], ["Ta", "2a", 0.75, 0.25, 0], ["Sn", "2c", 0.25, 0.25, 0.7728]], "relaxed_in": "r²SCAN", "starting_structure": "a guess, made by putting other elements into a known structure and scaling its cell"}, "values": {"mean_charges_e": {"La": 1.18, "Ta": 0.31, "Sn": -1.48}, "mean_basin_volumes_Å3": {"La": 26.6, "Ta": 21.2, "Sn": 31.6}}, "ground_state": {"method": "r²SCAN", "program": "our DFT code", "energy_above_hull_meV_per_atom": 224, "magnetic_order": "ferromagnetic"}, "run_times": {"this_property": ["Our DFT code, r²SCAN single point with Bader charges (6 atoms, 512 k-points, spin-polarised): 39 s on 4 vCPUs (Intel Xeon)."]}}